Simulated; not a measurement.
{"series": "Adsorption of CH4 on rutile TiO₂(110)", "what_changes": "how the surface is ended", "about": "These values are gathered from the members' own records, and the series may have further members that aren't given here. A pair of members is compared in the methods that have both. The methods disagree on it if two put it in opposite orders, each by more than any stated margin, and it's otherwise too close to tell if one is within that margin. Signs are counted likewise. A percentage is null where the mean size is within the margin. Agreement between methods doesn't show that they're right.", "quantities": [{"quantity": "adsorption energy, in eV", "methods_and_checks": ["Plane-wave PAW DFT, with one adsorbate in a periodic slab's cell. A learned potential proposed the poses, r²SCAN+rVV10 relaxed the best, and the other functionals took its lowest structure, which they relaxed again on metals and left as it was elsewhere, so another form may be lower in them. Each value is for the lowest structure found in which the adsorbate stays whole, counted from the clean slab and the free adsorbate, and is negative for binding. A member that reacted in every start, or in effect in its lowest structure, is missing. Reactions weren't searched for and no barrier was calculated, so a member with no remark on a lower product may be only metastable too. Members can also differ in their cell, as each one's coverage shows, and unlike surfaces in their slab's thickness and in how fully they're ended."], "members": [{"member": "bare rutile TiO₂(110)", "note": "0.9 per nm²; C partly bonded to the surface's Ti at 3.02 Å", "r²SCAN+rVV10": -0.3, "rev-vdW-DF2": -0.23, "RPBE-D3": -0.3, "HSE06-D3": -0.33, "ωB97M-V": -0.32}, {"member": "chlorinated rutile TiO₂(110), with 2.6 terminal Cl and 2.6 bridging Cl per nm²", "note": "0.9 per nm²; H partly bonded to the surface's Ti at 2.51 Å; its class is unchecked against measurements", "r²SCAN+rVV10": -0.32, "rev-vdW-DF2": -0.24, "RPBE-D3": -0.3, "HSE06-D3": -0.34, "ωB97M-V": -0.35}, {"member": "fluorinated rutile TiO₂(110), with 5.2 terminal F and 5.2 bridging F per nm²", "note": "0.9 per nm²; no bond to the surface; counted from a metastable form of the clean slab; its class is unchecked against measurements", "r²SCAN+rVV10": -0.13, "rev-vdW-DF2": -0.11, "RPBE-D3": -0.15, "HSE06-D3": -0.17, "ωB97M-V": -0.14}], "agreement": {"margin": 0.05, "all methods": {"on_each_member's_sign": {"agree": 3, "disagree": 0}, "on_each_pair's_order": {"agree": 2, "disagree": 0, "too_close_to_tell": 1}}, "rev-vdW-DF2 against r²SCAN+rVV10": {"on_each_member's_sign": {"agree": 3, "disagree": 0}, "on_each_pair's_order": {"agree": 2, "disagree": 0, "too_close_to_tell": 1}, "mean_difference": 0.0567, "mean_absolute_difference_as_percent_of_the_mean_size": 22.7, "mean_absolute_difference_in_changes_between_members_as_percent_of_their_mean_size": 31.6}, "RPBE-D3 against r²SCAN+rVV10": {"on_each_member's_sign": {"agree": 3, "disagree": 0}, "on_each_pair's_order": {"agree": 2, "disagree": 0, "too_close_to_tell": 1}, "mean_difference": 0.0, "mean_absolute_difference_as_percent_of_the_mean_size": 5.3, "mean_absolute_difference_in_changes_between_members_as_percent_of_their_mean_size": 21.1}, "HSE06-D3 against r²SCAN+rVV10": {"on_each_member's_sign": {"agree": 3, "disagree": 0}, "on_each_pair's_order": {"agree": 2, "disagree": 0, "too_close_to_tell": 1}, "mean_difference": -0.03, "mean_absolute_difference_as_percent_of_the_mean_size": 12.0, "mean_absolute_difference_in_changes_between_members_as_percent_of_their_mean_size": 10.5}, "ωB97M-V against r²SCAN+rVV10": {"on_each_member's_sign": {"agree": 3, "disagree": 0}, "on_each_pair's_order": {"agree": 2, "disagree": 0, "too_close_to_tell": 1}, "mean_difference": -0.02, "mean_absolute_difference_as_percent_of_the_mean_size": 8.0, "mean_absolute_difference_in_changes_between_members_as_percent_of_their_mean_size": 10.5}}}]}